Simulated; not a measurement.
{"formula": "BaSrP2O7", "space_group": "Pnma", "property": "orbital make-up of the electronic states", "method": {"name": "r²SCAN, with Löwdin's projections of the states", "program": "our DFT code", "known_error": "In our tests on 61 crystals, our DFT code and VASP agreed within 0.05 eV on a centre and 1 point on a share nine times in ten, but another choice of orbitals often changes a share by 10 to 60% of itself, and typically moves a centre by 0.1 eV, or by 0.3 for an early metal's d and 0.7 for a metal's p."}, "notes": ["Our DFT code projects the states on free atoms' orbitals, made orthogonal by Löwdin's method, and our own script averages over energy, so counts and shares are approximate.", "A shell's centre is the mean energy of the middle 80% of its filled states, over all its element's atoms, and its marks are the means around their 10% and 90% points. Its count includes its share of the bonds, so a formally empty shell has one too.", "What a shell has below the lowest energy that is counted, as in the 2s bands of N, O and F, is left out, so its count can be short.", "Energies are from the valence-band top, and states are counted down to −12 eV, or −17 for Ba 5p. A shell may have gaps between its marks, so its centre is a mean and needn't be a level. Weight in a distant band can pull a mark far out, and the centre too.", "The shares of the highest filled and the lowest empty state are means over any states that are degenerate with them. Those within 0.3 eV can differ, since a flatter band nearby can outweigh that state.", "The empty d shells of Ba and Sr are projected on for the shares, and not for the counts.", "The d shells of Ba and Sr are wide enough to take in part of the neighbours' states, so their weight in the filled states can be too high.", "These states are calculated without spin–orbit coupling, which would split Ba 5p.", "The remaining notes are on the crystal's structure and ground state.", "The gap in r²SCAN is typically 20 to 30% too narrow, by our tests."], "caution": "Some of these results are doubtful; see the notes after them.", "structure": {"cell": {"a": 9.104, "b": 5.592, "c": 13.399}, "sites": [["Ba", "4c", 0.1571, 0.25, 0.2406], ["Sr", "4c", 0.1321, 0.25, 0.9115], ["P", "4c", 0.044, 0.25, 0.6787], ["P", "4c", 0.2884, 0.25, 0.5333], ["O", "4c", 0.1204, 0.25, 0.5699], ["O", "4c", 0.2826, 0.25, 0.4203], ["O", "4c", 0.3806, 0.25, 0.8419], ["O", "8d", 0.0932, 0.0275, 0.7353], ["O", "8d", 0.1354, 0.5254, 0.0724]], "relaxed_in": "r²SCAN", "starting_structure": "a guess, made by putting other elements into another crystal's structure, and relaxing or resizing it with learned potentials"}, "values": {"filled_shells": {"Ba 5p": {"electrons_per_atom": 5.9, "centre_eV": -9.74, "lower_mark_eV": -10.0, "upper_mark_eV": -7.8}, "P 3p": {"electrons_per_atom": 1.1, "centre_eV": -4.85, "lower_mark_eV": -8.8, "upper_mark_eV": -2.5}, "O 2p": {"electrons_per_atom": 5.1, "centre_eV": -2.43, "lower_mark_eV": -6.0, "upper_mark_eV": -0.5}}, "shares_within_0.3_eV_of_the_valence_band_top_percent": {"O 2p": 97, "Ba 5d": 1, "Sr 4d": 1, "the rest": 2}, "shares_within_0.3_eV_of_the_conduction_band_bottom_percent": {"Sr 4d": 8, "Ba 5d": 8, "O 2p": 2, "P 3p": 1, "the rest": 81}, "shares_of_the_highest_filled_state_percent": {"O 2p": 98, "Sr 4d": 1, "the rest": 1}, "shares_of_the_lowest_empty_state_percent": {"Ba 5d": 6, "Sr 4d": 6, "O 2p": 1, "P 3p": 1, "the rest": 86}}, "ground_state": {"method": "r²SCAN", "program": "our DFT code", "energy_above_hull_meV_per_atom": 0, "magnetic_order": "none"}, "notes_on_the_results": {"notes": ["The highest energy at which Ba 5p holds most of the states is −9.58 eV, and the next band begins 0.05 eV above that.", "The rest of the states lies in shells that aren't named, such as most elements' outer s, or in no orbital, as between the atoms. At the conduction-band bottom it is so large that the named shells are a poor description. Most metals' empty p shells aren't projected on, so their neighbours' counts and shares take in part of that weight."]}, "run_times": {"this_property": ["Our DFT code, r²SCAN single point with density of states, 2 runs (44 atoms, 45 k-points, 300-point k-mesh for the density of states): 1.7 to 1.9 min each on 16 vCPUs (AMD EPYC).", "Of these, the runs added for the analysis of the shells (methods run: r²SCAN) used 27 vCPU-minutes.", "Of these, the runs added for the analysis of the band edges (methods run: r²SCAN) used 31 vCPU-minutes.", "A calculation may also rest on runs that weren't added for it."]}}